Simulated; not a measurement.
{"series": "Core-level shifts of O in zinc-blende AlAs", "what_changes": "its site, its partner and the charge", "about": "These values are gathered from the members' own records, and the series may have further members that aren't given here. A pair of members is compared in the methods that have both. The methods disagree on it if two put it in opposite orders, each by more than any stated margin, and it's otherwise too close to tell if one is within that margin. Signs are counted likewise. A percentage is null where the mean size is within the margin. Agreement between methods doesn't show that they're right.", "quantities": [{"quantity": "its O 1s shift, against the line of O_As(+1) in the same crystal, in eV", "methods_and_checks": ["Each is a ΔSCF shift in VASP, with a whole core hole, on r²SCAN's structure in a cell of 216 sites, and is positive for a higher binding energy. A small v is a vacancy. This method missed its lab check: r²SCAN's shifts of hosts' atoms were a mean 56% off those measured for the same bonds at surfaces, at interfaces and in films, mostly too large at charged defects and too small at neutral ones, and its shifts of guests were 89% off. That of Si–H in silicon had the wrong sign, and no metal's line was checked. With one k-point, atoms that should be alike beside a deep defect in silicon can differ in their places and shifts, and the most shifted of them is the one given. This host has shown the same error."], "members": [{"member": "Be_Al–O_As(0)", "note": "The O has 3 Al at 1.92 Å.", "r²SCAN": -0.27, "HSE06": -0.28, "PBEsol": -0.25}, {"member": "C_As–O_As(0)", "note": "The O has 3 Al at 1.92 to 1.93 Å.", "r²SCAN": -0.28, "HSE06": -0.28, "PBEsol": -0.26}, {"member": "O_As(-1)", "note": "The O has 3 Al at 1.84 to 1.98 Å.", "r²SCAN": -1.3, "HSE06": -1.31, "PBEsol": -1.17}, {"member": "O_As–H_i(+2)", "note": "The O has 1 H at 0.98 Å and 2 Al at 1.93 Å.", "r²SCAN": 1.64, "HSE06": 1.68, "PBEsol": 1.51}, {"member": "O_As–H_i(0)", "note": "The O has 3 Al at 1.87 to 1.96 Å.", "r²SCAN": -0.62, "HSE06": -0.62, "PBEsol": -0.55}, {"member": "O_As–O_As(+2)", "note": "The O has 3 Al at 1.89 to 1.93 Å.", "r²SCAN": 0.25, "HSE06": 0.26, "PBEsol": 0.25}, {"member": "O_As–Si_Al(0)", "note": "The O has 3 Al at 1.89 Å.", "r²SCAN": -0.69, "HSE06": -0.68, "PBEsol": -0.61}, {"member": "O_As–v_Al(-2)", "note": "The O has 3 Al at 1.91 Å.", "r²SCAN": -0.82, "HSE06": -0.82, "PBEsol": -0.77}], "agreement": {"margin": 0.1, "all methods": {"on_each_member's_sign": {"agree": 8, "disagree": 0}, "on_each_pair's_order": {"agree": 26, "disagree": 0, "too_close_to_tell": 2}}, "HSE06 against r²SCAN": {"on_each_member's_sign": {"agree": 8, "disagree": 0}, "on_each_pair's_order": {"agree": 26, "disagree": 0, "too_close_to_tell": 2}, "mean_difference": 0.005, "mean_absolute_difference_as_percent_of_the_mean_size": 1.4, "mean_absolute_difference_in_changes_between_members_as_percent_of_their_mean_size": 1.7}, "PBEsol against r²SCAN": {"on_each_member's_sign": {"agree": 8, "disagree": 0}, "on_each_pair's_order": {"agree": 26, "disagree": 0, "too_close_to_tell": 2}, "mean_difference": 0.03, "mean_absolute_difference_as_percent_of_the_mean_size": 8.5, "mean_absolute_difference_in_changes_between_members_as_percent_of_their_mean_size": 8.7}}}]}